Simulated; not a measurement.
{"formula": "La2Ni8Sb", "space_group": "Amm2", "property": "Bader charges", "method": {"name": "r²SCAN, with Bader's analysis of the density", "program": "our DFT code", "known_error": "In our tests on over 100 crystals, our DFT code's and VASP's mean charges of an element differed by 0.01 e in the median, and by about 0.3 e at most, in perchlorates, where our DFT code's match a calculation with all the electrons."}, "notes": ["Sites are numbered by element in the order of the structure's list, and are given only where an element's atoms differ by 0.05 e or more.", "A Bader charge is not an oxidation state: in a salt it's usually smaller, and in an alloy it also counts how the atoms share the space.", "Our own script averages the atoms' charges, and gives any maximum of the density on a bond between two like atoms of a non-metal or metalloid to those atoms.", "Electrons between the atoms, as in an electride, count as an atom's unless the density has a maximum there.", "The values leave out spin–orbit coupling."], "caution": "The crystal's structure or ground state is in some doubt; see the notes after the results.", "values": {"mean_charges_e": {"La": 1.47, "Ni": -0.33, "Sb": -0.3}, "charges_of_unlike_sites_e": {"Ni1": -0.3, "Ni2": -0.47, "Ni3": -0.32, "Ni4": -0.31, "Ni5": -0.3}, "mean_basin_volumes_Å3": {"La": 20.1, "Ni": 13.9, "Sb": 21.8}}, "structure": {"cell": {"a": 4.023, "b": 17.119, "c": 5.042}, "sites": [["La", "4d", 0, 0.1281, 0], ["Ni", "2a", 0, 0, 0.4376], ["Ni", "2b", 0.5, 0, 0.192], ["Ni", "4d", 0, 0.2102, 0.491], ["Ni", "4e", 0.5, 0.1274, 0.4729], ["Ni", "4e", 0.5, 0.2509, 0.2366], ["Sb", "2b", 0.5, 0, 0.7125]], "relaxed_in": "r²SCAN", "starting_structure": "a guess, made by putting other elements into a structure that a learned potential had relaxed, and scaling its cell"}, "ground_state": {"method": "r²SCAN", "program": "our DFT code", "energy_above_hull_meV_per_atom": 125, "magnetic_order": "antiferromagnetic", "kind_of_order_is_decided_in_this_method": false}, "notes_on_the_results": {"notes": ["The remaining notes are on the crystal's structure and ground state.", "The magnetic order is undecided, since the lowest states are too close to rank with confidence. DFT often gives a metal weak moments that the real one lacks, so this one's may not be real."]}, "run_times": {"this_property": ["Our DFT code, r²SCAN single point with Bader charges (22 atoms, 240 k-points, spin-polarised): 4.1 min on 16 vCPUs (AMD EPYC)."]}}